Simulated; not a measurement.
{"series": "Solutes and the host's own atoms diffusing along the Σ13 (431)[-111] symmetric tilt boundary of W (bcc)", "what_changes": "the moving element", "about": "These values are gathered from the members' own records, and the series may have further members that aren't given here. A pair of members is compared in the methods that have both. The methods disagree on it if two put it in opposite orders, each by more than any stated margin, and it's otherwise too close to tell if one is within that margin. Signs are counted likewise. A percentage is null where the mean size is within the margin. Agreement between methods doesn't show that they're right.", "quantities": [{"quantity": "activation energy in the easiest direction, in eV", "methods_and_checks": ["r²SCAN forms and saddles in the DFT code, from a learned potential's search, with the other methods as single points on those structures, scaled to their own lattices. They're at 0 K, with one defect in a small periodic cell. Each activation energy counts from the lowest state in its own cell, so a boundary that binds the mover can have a higher one than the crystal and still carry more. H, B, C, N and O were made to travel only as interstitials. This sort missed its lab check, of activation energies in metals. Differences between guests in one metal were off by 0.41 eV, or 148% of their measured size. Differences between metals' self-diffusion were off by 0.50 eV, or 54% of their measured size. Most guests' measurements are of the triple product, which includes segregation, and were compared with the route's top over the guest in the perfect crystal. The median of three of our higher-energy boundaries stood for a polycrystal. Each was taken in its easiest direction, though a real polycrystal needs the harder ones too."], "members": [{"member": "H", "r²SCAN": 0.29, "PBEsol": 0.29, "RPBE": 0.26}, {"member": "B", "r²SCAN": 0.95, "PBEsol": 0.95, "RPBE": 0.9}, {"member": "C", "r²SCAN": 0.68, "PBEsol": 0.75, "RPBE": 0.74}, {"member": "N", "r²SCAN": 1.01, "PBEsol": 0.99, "RPBE": 0.92}, {"member": "O", "r²SCAN": 0.89, "PBEsol": 0.83, "RPBE": 0.76}, {"member": "F", "r²SCAN": 0.64, "PBEsol": 0.61, "RPBE": 0.59}, {"member": "Si", "r²SCAN": 1.58, "PBEsol": 1.63, "RPBE": 1.45}, {"member": "Cl", "r²SCAN": 0.93, "PBEsol": 0.86, "RPBE": 0.85}, {"member": "Ti", "r²SCAN": 3.83, "PBEsol": 3.66, "RPBE": 3.54}, {"member": "W's own atoms", "r²SCAN": 3.31, "PBEsol": 3.18, "RPBE": 3.0}], "agreement": {"margin": 0.05, "all methods": {"on_each_member's_sign": {"agree": 10, "disagree": 0}, "on_each_pair's_order": {"agree": 40, "disagree": 0, "too_close_to_tell": 5}}, "PBEsol against r²SCAN": {"on_each_member's_sign": {"agree": 10, "disagree": 0}, "on_each_pair's_order": {"agree": 41, "disagree": 0, "too_close_to_tell": 4}, "mean_difference": -0.036, "mean_absolute_difference_as_percent_of_the_mean_size": 4.3, "mean_absolute_difference_in_changes_between_members_as_percent_of_their_mean_size": 7.1}, "RPBE against r²SCAN": {"on_each_member's_sign": {"agree": 10, "disagree": 0}, "on_each_pair's_order": {"agree": 40, "disagree": 0, "too_close_to_tell": 5}, "mean_difference": -0.11, "mean_absolute_difference_as_percent_of_the_mean_size": 8.6, "mean_absolute_difference_in_changes_between_members_as_percent_of_their_mean_size": 10.5}}}, {"quantity": "segregation energy of the lowest state, in eV (negative where it's bound)", "methods_and_checks": ["r²SCAN forms and saddles in the DFT code, from a learned potential's search, with the other methods as single points on those structures, scaled to their own lattices. They're at 0 K, with one defect in a small periodic cell. Each activation energy counts from the lowest state in its own cell, so a boundary that binds the mover can have a higher one than the crystal and still carry more. H, B, C, N and O were made to travel only as interstitials. This sort missed its lab check, of activation energies in metals. Differences between guests in one metal were off by 0.41 eV, or 148% of their measured size. Differences between metals' self-diffusion were off by 0.50 eV, or 54% of their measured size. Most guests' measurements are of the triple product, which includes segregation, and were compared with the route's top over the guest in the perfect crystal. The median of three of our higher-energy boundaries stood for a polycrystal. Each was taken in its easiest direction, though a real polycrystal needs the harder ones too."], "members": [{"member": "H", "r²SCAN": -0.97, "PBEsol": -0.99, "RPBE": -0.92}, {"member": "B", "r²SCAN": -3.3, "PBEsol": -3.23, "RPBE": -2.99}, {"member": "C", "r²SCAN": -2.33, "PBEsol": -2.28, "RPBE": -2.14}, {"member": "N", "r²SCAN": -2.48, "PBEsol": -2.4, "RPBE": -2.3}, {"member": "O", "r²SCAN": -3.07, "PBEsol": -2.9, "RPBE": -2.78}, {"member": "F", "r²SCAN": -2.99, "PBEsol": -2.79, "RPBE": -2.62}, {"member": "Si", "r²SCAN": -1.21, "PBEsol": -1.08, "RPBE": -1.08}, {"member": "Cl", "r²SCAN": -2.31, "PBEsol": -1.98, "RPBE": -1.86}, {"member": "Ti", "r²SCAN": -0.14, "PBEsol": -0.07, "RPBE": -0.12}], "agreement": {"margin": 0.05, "all methods": {"on_each_member's_sign": {"agree": 9, "disagree": 0}, "on_each_pair's_order": {"agree": 35, "disagree": 0, "too_close_to_tell": 1}}, "PBEsol against r²SCAN": {"on_each_member's_sign": {"agree": 9, "disagree": 0}, "on_each_pair's_order": {"agree": 35, "disagree": 0, "too_close_to_tell": 1}, "mean_difference": 0.12, "mean_absolute_difference_as_percent_of_the_mean_size": 6.0, "mean_absolute_difference_in_changes_between_members_as_percent_of_their_mean_size": 9.3}, "RPBE against r²SCAN": {"on_each_member's_sign": {"agree": 9, "disagree": 0}, "on_each_pair's_order": {"agree": 35, "disagree": 0, "too_close_to_tell": 1}, "mean_difference": 0.221, "mean_absolute_difference_as_percent_of_the_mean_size": 10.6, "mean_absolute_difference_in_changes_between_members_as_percent_of_their_mean_size": 13.9}}}, {"quantity": "activation energy in the easiest direction less the perfect crystal's, in eV", "methods_and_checks": ["r²SCAN forms and saddles in the DFT code, from a learned potential's search, with the other methods as single points on those structures, scaled to their own lattices. They're at 0 K, with one defect in a small periodic cell. Each activation energy counts from the lowest state in its own cell, so a boundary that binds the mover can have a higher one than the crystal and still carry more. H, B, C, N and O were made to travel only as interstitials. This sort missed its lab check, of activation energies in metals. Differences between guests in one metal were off by 0.41 eV, or 148% of their measured size. Differences between metals' self-diffusion were off by 0.50 eV, or 54% of their measured size. Most guests' measurements are of the triple product, which includes segregation, and were compared with the route's top over the guest in the perfect crystal. The median of three of our higher-energy boundaries stood for a polycrystal. Each was taken in its easiest direction, though a real polycrystal needs the harder ones too."], "members": [{"member": "H", "r²SCAN": 0.07, "PBEsol": 0.08, "RPBE": 0.06}, {"member": "B", "r²SCAN": -0.75, "PBEsol": -0.66, "RPBE": -0.67}, {"member": "C", "r²SCAN": -0.93, "PBEsol": -0.81, "RPBE": -0.73}, {"member": "N", "r²SCAN": 0.19, "PBEsol": 0.23, "RPBE": 0.24}, {"member": "O", "r²SCAN": 0.72, "PBEsol": 0.63, "RPBE": 0.55}, {"member": "F", "r²SCAN": -0.32, "PBEsol": -0.43, "RPBE": -0.55}, {"member": "Si", "r²SCAN": -3.67, "PBEsol": -3.35, "RPBE": -3.24}, {"member": "Cl", "r²SCAN": -3.04, "PBEsol": -3.16, "RPBE": -3.02}, {"member": "Ti", "r²SCAN": -1.75, "PBEsol": -1.63, "RPBE": -1.44}, {"member": "W's own atoms", "r²SCAN": -2.18, "PBEsol": -1.96, "RPBE": -1.87}], "agreement": {"margin": 0.05, "all methods": {"on_each_member's_sign": {"agree": 10, "disagree": 0}, "on_each_pair's_order": {"agree": 45, "disagree": 0}}, "PBEsol against r²SCAN": {"on_each_member's_sign": {"agree": 10, "disagree": 0}, "on_each_pair's_order": {"agree": 45, "disagree": 0}, "mean_difference": 0.06, "mean_absolute_difference_as_percent_of_the_mean_size": 9.1, "mean_absolute_difference_in_changes_between_members_as_percent_of_their_mean_size": 9.9}, "RPBE against r²SCAN": {"on_each_member's_sign": {"agree": 10, "disagree": 0}, "on_each_pair's_order": {"agree": 45, "disagree": 0}, "mean_difference": 0.099, "mean_absolute_difference_as_percent_of_the_mean_size": 13.3, "mean_absolute_difference_in_changes_between_members_as_percent_of_their_mean_size": 14.7}}}, {"quantity": "activation energy of that mover's dilute flux in the easiest direction less the perfect crystal's, in eV (with the segregation energy counted)", "methods_and_checks": ["r²SCAN forms and saddles in the DFT code, from a learned potential's search, with the other methods as single points on those structures, scaled to their own lattices. They're at 0 K, with one defect in a small periodic cell. Each activation energy counts from the lowest state in its own cell, so a boundary that binds the mover can have a higher one than the crystal and still carry more. H, B, C, N and O were made to travel only as interstitials. This sort missed its lab check, of activation energies in metals. Differences between guests in one metal were off by 0.41 eV, or 148% of their measured size. Differences between metals' self-diffusion were off by 0.50 eV, or 54% of their measured size. Most guests' measurements are of the triple product, which includes segregation, and were compared with the route's top over the guest in the perfect crystal. The median of three of our higher-energy boundaries stood for a polycrystal. Each was taken in its easiest direction, though a real polycrystal needs the harder ones too."], "members": [{"member": "H", "r²SCAN": -0.9, "PBEsol": -0.9, "RPBE": -0.85}, {"member": "B", "r²SCAN": -4.06, "PBEsol": -3.89, "RPBE": -3.66}, {"member": "C", "r²SCAN": -3.25, "PBEsol": -3.09, "RPBE": -2.87}, {"member": "N", "r²SCAN": -2.3, "PBEsol": -2.17, "RPBE": -2.06}, {"member": "O", "r²SCAN": -2.35, "PBEsol": -2.28, "RPBE": -2.23}, {"member": "F", "r²SCAN": -3.31, "PBEsol": -3.22, "RPBE": -3.16}, {"member": "Si", "r²SCAN": -4.88, "PBEsol": -4.42, "RPBE": -4.32}, {"member": "Cl", "r²SCAN": -5.35, "PBEsol": -5.14, "RPBE": -4.88}, {"member": "Ti", "r²SCAN": -1.89, "PBEsol": -1.7, "RPBE": -1.56}], "agreement": {"margin": 0.05, "all methods": {"on_each_member's_sign": {"agree": 9, "disagree": 0}, "on_each_pair's_order": {"agree": 35, "disagree": 0, "too_close_to_tell": 1}}, "PBEsol against r²SCAN": {"on_each_member's_sign": {"agree": 9, "disagree": 0}, "on_each_pair's_order": {"agree": 35, "disagree": 0, "too_close_to_tell": 1}, "mean_difference": 0.164, "mean_absolute_difference_as_percent_of_the_mean_size": 5.2, "mean_absolute_difference_in_changes_between_members_as_percent_of_their_mean_size": 8.0}, "RPBE against r²SCAN": {"on_each_member's_sign": {"agree": 9, "disagree": 0}, "on_each_pair's_order": {"agree": 35, "disagree": 0, "too_close_to_tell": 1}, "mean_difference": 0.3, "mean_absolute_difference_as_percent_of_the_mean_size": 9.5, "mean_absolute_difference_in_changes_between_members_as_percent_of_their_mean_size": 11.9}}}]}